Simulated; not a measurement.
{"formula": "Sc5Sn3Si", "space_group": "P6_3/mcm", "property": "magnetic ground state among collinear orders", "method": {"name": "r²SCAN", "program": "dft", "known_error": "On metals with no moment on V to Ni or in an f shell in our tests, it told rightly whether a magnet has a net moment or is an antiferromagnet in 4 of 7, gave moments to 7 of 18 that have no magnetic order, and made weak magnets' moments several times too large. Its competing phases and elements may have used any of our builds. Put on one zero, their energies agreed within 0.13 meV per atom in nine of ten, but about one magnetic run in fifty ended in another state."}, "notes": ["The moments are spins alone, and a site's is that within a sphere whose radius is about 0.4 of its atom's shortest bond.", "A label such as Sc1 counts that element's sites, in the structure's order.", "The values with spin–orbit coupling rest on a further run, with no atom moved and the spins started along c. All the others leave it out."], "caution": "Some of these results are doubtful; see the notes after them.", "values": {"magnetic_order": "antiferromagnetic", "kind_of_order_is_decided_in_this_method": true, "net_moment_μB_per_formula_unit": 0.0, "site_moments_μB": {"Sc1": [0.25, -0.25]}, "with_spin_orbit": {"sizes_of_spin_moments_μB": {"Sc": {"from": 0.01, "to": 0.24}}}, "without_it_on_the_same_k_points": {"sizes_of_spin_moments_μB": {"Sc": {"from": 0.01, "to": 0.24}}}, "list_of_orders": [{"order": "the ground state's order (spins opposed in 2/3 of the Sc1–Sc1 pairs at 5.02 Å)", "energy_meV_per_magnetic_atom": -2.0}, {"order": "spins opposed in all of the Sc1–Sc1 pairs at 5.02 Å", "energy_meV_per_magnetic_atom": -0.9}, {"order": "spins opposed in 1/3 of the Sc1–Sc1 pairs at 5.02 Å", "energy_meV_per_magnetic_atom": -0.3}, {"order": "parallel spins", "energy_meV_per_magnetic_atom": 0}]}, "structure": {"cell": {"a": 8.688, "c": 6.027}, "sites": [["Sc", "4d", "1/3", "2/3", 0], ["Sc", "6g", 0.2516, 0, 0.25], ["Sn", "6g", 0.6063, 0, 0.25], ["Si", "2b", 0, 0, 0]], "relaxed_in": "r²SCAN", "starting_structure": "a guess, made by putting other elements into another crystal's structure, and relaxing or resizing it with learned potentials"}, "ground_state": {"method": "r²SCAN", "program": "dft", "energy_above_hull_meV_per_atom": 0}, "notes_on_the_results": {"notes": ["By their coarse meshes of k-points, the list's energies can be several meV off.", "Spins are parallel out to 3.01 Å, and opposed in 2/3 of the Sc1–Sc1 pairs at 5.02 Å and in 2/3 at 5.85 Å. The spins form alternating (110) layers, 4.3 Å apart. DFT often gives a metal weak moments that the real one lacks, so this one's may not be real.", "This is the lowest state found from 14 collinear starts. The list's distances and energies, per magnetic atom, are from rougher runs with fewer k-points, on the structure relaxed from parallel spins. With the full k-points, and relaxed only where that promised a gain, this state lies 4.2 meV per magnetic atom below parallel spins. Relaxing this order promised next to no gain, so its structure is the one to which the parallel start relaxed. The list leaves out the state without moments, which lies at +7.8. The atoms that count as magnetic here are 2/5 of the Sc."]}}